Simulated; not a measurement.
{"reaction": "NbCp(CO)4 + AlCl3 → NbCl(CO)4 + AlCpCl2", "what": "Exchange of ligands in the gas: Cp on Nb changes places with Cl on the Al of AlCl3.", "abbreviations": {"Cp": "cyclopentadienyl, C5H5"}, "about": "One reaction of two uncharged molecules in the gas. The first is a precursor for atomic layer or chemical vapour deposition, a fragment of one or the product of its earlier exchanges, and the other a co-reactant, etchant, by-product or radical that it may meet. Such reactions run where doses overlap, and are only analogues of those on a surface. The reaction was listed by rule, so the same pair may react faster in another way, and its molecules may never have been made. Each is taken as a monomer, though some, such as BH3 and many of Al's, dimerise. Formulas show which atoms are joined, and no multiple bonds.", "method": {"program": "PySCF 2.15.1, in Gaussian basis sets with density fitting. Elements beyond Kr have scalar-relativistic core potentials, and lighter ones no relativity.", "search": "The learned potential OrbMol-v2 searched each molecule's shapes, conformers and spins. It sought the path from random guesses with the bonds half made, and by drawing the free molecules together, and followed each saddle down on both sides. Isomers of one complex are taken to interconvert freely.", "structures": "The lowest few forms of each molecule and the lowest path's saddles were relaxed in ωB97X-D3(BJ), in def2-TZVP with def2-SVP on C and H. So were that path's intermediates, and the reactants' complex and the deepest one where the potential binds them by over 34 kJ/mol, in one whole spin. That functional also gave the harmonic vibrations (by finite differences), the dipoles, the Mayer bond orders and the Hirshfeld charges, whose free atoms are spherical, spin-restricted Hartree–Fock ones.", "energies": "Single points on those structures in def2-TZVPD, with no counterpoise correction. ωB97M-V is the main method, and each molecule has the spin that is lowest in it. Open shells are unrestricted, and so is a singlet saddle, pair's complex or molecule with a partly filled d shell, where ωB97X-D3(BJ) finds that lower. Those states were tested for stability only in that functional, from which the others start. The d⁰ molecules of Cr, Ru and Os were tested too, unless a doubt says otherwise, but are taken as open shells only where all four functionals prefer that by 8 kJ/mol or more, since exact exchange favours it. Other singlet molecules are restricted and untested. r²SCAN has no exact exchange, and usually puts barriers too low. Spin–orbit coupling is left out, but for the levels of free O, OH and halogen atoms, which are from separate first-order PBE0 runs in our DFT code.", "thermal_terms": "Ideal gases at 1 bar, of rigid rotors with unscaled harmonic vibrations, each in one conformer. The entropy of modes under about 100 cm⁻¹ is damped by Grimme's formula. All the methods share these terms.", "rates": "Transition-state theory from the free reactants over each saddle, with Eckart's tunnelling. That is in series with their meeting, as hard spheres 5 Å across, and with the products' parting, by detailed balance with such a meeting (or for a single product, with its falling apart at kT/h). They're forward rates, in the limit of high pressure, with any complex in a steady state. An error of 10 kJ/mol changes one eightfold at 300 °C. The shared entropies' error can be tenfold too, and isn't in the spread."}, "known_errors": ["Against measurements on small molecules, ωB97M-V missed three of our five marks. Its reaction enthalpies are off by 7 kJ/mol on average (8%) in 27 cases with no transition metal, which passed, and by 20 (24%) in 14 with one, which missed. Its 16 rates of abstraction are off threefold on average, which passed. Its 12 other rates are off twentyfold, and their changes between like cases by 106%, which missed. The worst are its only two of transition metals: Ti(NMe2)4 with NH3 is ten million times too slow, for no known reason, and Fe(CO)4 with H2, which changes spin, 20,000 times too fast. Its 20 activation energies are off by 7 kJ/mol (42%), which missed. In that order CCSD(T), which lacks that Ti case, is off by 6%, 16%, elevenfold, eightfold and 21%. Four more cases have no calculated rate. Nearly all the rates are of silanes and germanes, and none is of Mo, W, Ru, Rh or Ir, nor of an exchange between centres, a silylation, an addition to an oxo or a transfer of O.", "In 47 random cases with a rate, most of them small, a separate search from other random starts gave one over ten times higher in 1 (2%), by 300,000 times, and over ten times lower in 2.", "DFT refines only the potential's lowest saddle for a stage, unless that fails. "], "molecules": {"NbCp(CO)4": {"spin": "singlet", "reacting_bonds": ["Nb–C 2.38 Å, order 0.40; summed over that group's 5 donor atoms, 1.92"], "charges_e": ["Nb +0.33"], "dipole_D": 3.51, "symmetry_number": 1}, "AlCl3": {"spin": "singlet", "reacting_bonds": ["Al–Cl 2.07 Å, order 1.27"], "charges_e": ["Al +0.54"], "dipole_D": 0.0, "symmetry_number": 6}, "NbCl(CO)4": {"spin": "singlet", "reacting_bonds": ["Nb–Cl 2.33 Å, order 0.96"], "charges_e": ["Nb +0.44"], "dipole_D": 0.73, "symmetry_number": 4}, "AlCpCl2": {"spin": "singlet", "reacting_bonds": ["Al–C 2.19 Å, order 0.47; summed over that group's 5 donor atoms, 2.18"], "charges_e": ["Al +0.46"], "dipole_D": 4.17, "symmetry_number": 1}}, "reaction_enthalpy_at_298_K_kJ_mol": {"ωB97M-V": 158.7, "PW6B95-D3(BJ)": 150.6, "PBE0-D3(BJ)": 147.0, "r²SCAN-D4": 142.1, "range": "16.6 kJ/mol, 11% of their mean size", "signs": "agree"}, "of_which_zero_point_kJ_mol": -1.3, "reaction_entropy_at_298_K_J_mol_K": 19.0, "ωB97M-V_reaction_free_energy_at_1_bar_kJ_mol": {"100 °C": 151.6, "200 °C": 149.7, "300 °C": 147.8, "400 °C": 145.8}, "paths": [{"whole_spin": "singlet", "tries": 64, "path": "The lowest found. A lower one may exist.", "stages": [{"imaginary_mode_cm-1": "104i", "enthalpy_over_the_free_reactants_at_298_K_kJ_mol": {"ωB97M-V": 50.8, "PW6B95-D3(BJ)": 44.6, "PBE0-D3(BJ)": 43.8, "r²SCAN-D4": 45.9, "range": "7.0 kJ/mol, 15% of their mean size", "signs": "agree"}, "of_which_zero_point_kJ_mol": 0.6, "entropy_at_298_K_J_mol_K": -192.6, "parting": ["Nb–C 2.45 Å, order 0.34; summed over that group's 5 donor atoms, 1.20", "Al–Cl 2.15 Å, order 0.93"], "forming": ["Nb–Cl 3.04 Å, order 0.30", "Al–C 2.08 Å, order 0.59; summed over that group's 5 donor atoms, 0.65"], "charge_on_the_first_reactants_atoms_e": 0.26, "structure_Å": "Nb 0.00 0.00 0.00; C -0.40 1.41 2.50; H -0.80 1.82 3.45; C 0.28 0.10 2.58; H -0.09 -0.75 3.15; C 1.50 0.19 1.93; H 2.27 -0.57 1.90; C 1.60 1.52 1.34; H 2.45 1.89 0.76; C 0.49 2.25 1.73; H 0.30 3.30 1.47; C 1.67 -0.33 -1.12; O 2.62 -0.52 -1.73; C -0.43 0.51 -2.00; O -0.61 0.75 -3.10; C 0.58 -1.95 0.18; O 0.92 -3.04 0.28; C -1.58 -1.21 -0.68; O -2.41 -1.88 -1.07; Al -2.38 1.54 1.88; Cl -3.29 3.05 3.03; Cl -3.19 -0.41 2.06; Cl -2.17 2.12 -0.19"}, {"no_saddle_in_DFT": "The potential has one between an intermediate with both the old and the new bonds and the products' complex. DFT converged no saddle from it.", "electronic_energy_of_the_potentials_saddle_over_the_free_reactants_kJ_mol": {"ωB97M-V": 38.0, "PW6B95-D3(BJ)": 33.0, "PBE0-D3(BJ)": 36.3, "r²SCAN-D4": 38.4, "range": "5.4 kJ/mol, 15% of their mean size", "signs": "agree"}}], "lowest_complexes_found": [{"what": "the reactants' complex", "enthalpy_over_the_free_reactants_at_298_K_kJ_mol": {"ωB97M-V": -75.5, "PW6B95-D3(BJ)": -73.5, "PBE0-D3(BJ)": -72.9, "r²SCAN-D4": -73.4, "range": "2.6 kJ/mol, 4% of their mean size", "signs": "agree"}, "entropy_at_298_K_J_mol_K": -180.4, "parting": ["Nb–C 2.36 Å, order 0.42; summed over that group's 5 donor atoms, 2.05", "Al–Cl 2.12 Å, order 1.11"], "forming": ["Nb–Cl 4.48 Å, order 0.02", "Al–C 4.23 Å, order 0.00"], "other_bonds_between_the_two": ["O–Al 1.93 Å, order 0.55"], "charge_on_the_first_reactants_atoms_e": 0.3}, {"what": "an intermediate with both the old and the new bonds", "enthalpy_over_the_free_reactants_at_298_K_kJ_mol": {"ωB97M-V": 9.8, "PW6B95-D3(BJ)": 1.9, "PBE0-D3(BJ)": -0.2, "r²SCAN-D4": 2.3, "range": "10.0 kJ/mol, of values near zero", "signs": "too near zero to tell"}, "entropy_at_298_K_J_mol_K": -183.7, "parting": ["Nb–C 2.72 Å, order 0.31; summed over that group's 5 donor atoms, 0.51", "Al–Cl 2.19 Å, order 0.82"], "forming": ["Nb–Cl 2.61 Å, order 0.48", "Al–C 2.00 Å, order 0.77; summed over that group's 5 donor atoms, 1.06"], "other_bonds_between_the_two": ["Nb–Cl 2.69 Å, order 0.42"], "charge_on_the_first_reactants_atoms_e": 0.08}]}], "rates": {"°C": [100, 200, 300, 400], "log10_rate_constant_cm3_per_molecule_and_s": {"ωB97M-V": [-30.9, -26.1, -23.0, -20.9], "PW6B95-D3(BJ)": [-29.7, -25.2, -22.3, -20.3], "PBE0-D3(BJ)": [-29.2, -24.8, -22.0, -20.1], "r²SCAN-D4": [-28.6, -24.3, -21.6, -19.9], "range": [2.3, 1.8, 1.4, 1.0]}, "ωB97M-V_log10_chance_per_collision": [-21.2, -16.5, -13.5, -11.4], "ωB97M-V_limited_at_300_°C_by": "the products' parting, so this is only a ceiling, and the need to line up can make the real rate far lower", "ωB97M-V_tunnelling_factor_at_the_highest_saddle": [1.0, 1.0, 1.0, 1.0]}, "doubts": ["Some of these results are doubtful; see the notes after them."], "notes_on_the_results": {"doubts": ["A stage of the singlet path has no saddle in DFT, and its rate takes that stage to be no bottleneck."]}, "run_times": ["search over shapes, conformers and spins, with the learned potential OrbMol-v2, 4 runs (4 to 19 atoms): 13 to 200 s each on 4 vCPUs (AMD EPYC).", "ωB97X-D3(BJ) relaxations and vibrations, and single points in four functionals, in PySCF, 2 runs (10 to 19 atoms): 2,069 to 4,297 s each on 16 vCPUs (AMD EPYC).", "ωB97X-D3(BJ) relaxations and vibrations, and single points in four functionals, in PySCF (4 atoms): 68 s on 4 vCPUs (AMD EPYC).", "ωB97X-D3(BJ) relaxations and vibrations, and single points in four functionals, in PySCF (13 atoms): 547 s on 8 vCPUs (AMD EPYC).", "search for a reaction's path, with the learned potential OrbMol-v2 (23 atoms): 602 s on 16 vCPUs (Intel Xeon).", "ωB97X-D3(BJ) saddle search and vibrations, and single points in four functionals, in PySCF, 2 runs (23 atoms): 5,459 to 27,318 s each on 32 vCPUs (AMD EPYC, Intel Xeon).", "ωB97X-D3(BJ) relaxation of a complex, its vibrations, and single points in four functionals, in PySCF, 2 runs (23 atoms): 10,865 to 14,265 s each on 32 vCPUs (AMD EPYC, Intel Xeon)."]}